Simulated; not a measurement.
{"subject": "a clean grain boundary", "material": "RhAl (CsCl type)", "boundary": "Σ17 (334)[1-10] symmetric tilt boundary", "method": "Plane-wave PAW DFT in our DFT code, at 0 K, without vibrations or spin–orbit coupling. The cell is a periodic bicrystal of 96 atoms, with two equivalent boundaries about 13 Å apart. r²SCAN relaxed its atoms (to 0.01 eV/Å, from a shaken start in place of the program's test for saddles) and its third vector, with the other two held at r²SCAN's bulk lattice. The boundary's energy is the bicrystal's excess over the perfect crystal, on the same k-points in the plane. The work of separation is the energy to part one boundary into two faces in the same repeat, so it has no plastic work and no larger reconstruction. The faces are as the cut leaves them, and may keep part of the boundary. r²SCAN relaxed the faces on a coarser mesh, and their energy is on the bicrystal's. The values in PBEsol and RPBE are single points on r²SCAN's structures, scaled evenly to each method's own bulk volume. The bicrystal's mesh has 60 k-points, a Gaussian smearing of 0.15 eV is extrapolated to none, and the smooth cutoff's middle is 450 eV in r²SCAN, 450 eV in PBEsol and 450 eV in RPBE. The search for lower electronic states was on for these energies.", "search": "Potentials only proposed the structures. 336 trials, many with annealing, varied the grains' slide and the boundary's number of atoms, in repeats of up to 2 coincidence cells, at the crystal's own composition. Most ran on the learned potential NEP89, and the learned potential PET-MAD ranked the best. The first two searches, which were independent, ended on the same energy. r²SCAN relaxed 4 candidates, and this is the lowest that ended soundly, or the simplest within 0.003 J/m² plus 0.7% of it. The cut is the weakest that the potential found among 76 flat and wavy ones, with the two weakest compared in r²SCAN.", "lab_check": "Our energies of conducting compounds' boundaries have no lab check, as we found no usable measurement.", "our_tests": "These are of samples from all our crystals. Of 62 boundaries searched again, about three times as long and from other seeds, 4 fell by 3 to 5% in energy and no other by over 1%. In 30, grains 1.7 times as thick changed the energy by 1.3% on average (at most 6.5%), and the excess volume by 0.03 Å (10% of its mean). Relaxing 13 again, with no symmetry and the program's own tolerances and test for saddles, left 12 within 0.5%, while one grain of the other transformed. On six, VASP's r²SCAN was within 3% of our DFT code's in the work of separation, and in the energy within 4%, or 0.003 J/m² for a twin of 0.02.", "doubts": ["Its work of separation is an upper bound, as a larger repeat or a further search may find a weaker cut.", "Some of these results are doubtful; see the notes after them."], "geometry": {"relation": "The upper grain is the lower one turned by 180° about the boundary's normal.", "disorientation_deg": 61.9, "lower_grain's_directions": {"x": "[1-10]", "y": "[22-3]"}, "r²SCAN_lattice_constants_A": [2.979, 2.979, 2.979], "in_series": ["symmetric tilt about [1-10], at 93.4° (the tilt angle, which is 0° on (001))"]}, "boundary_energy_J_m2": {"r²SCAN": 1.72, "PBEsol": 1.706, "RPBE": 1.476}, "work_of_separation_J_m2": {"r²SCAN": 3.11, "PBEsol": 3.28, "RPBE": 2.5}, "agreement": "The methods agree on the sign of the boundary's energy, and span 14% of r²SCAN's value. The methods agree on the sign of the work of separation, and span 25% of r²SCAN's value.", "r²SCAN_form": {"about": "A bond joins unlike atoms within 3.22 Å, so any between like atoms go uncounted. An atom is disturbed if its nearest shells, of twelve or more atoms, lie, as a root mean square, over a tenth of the shortest bond from their places in either grain. A hole's radius is the distance from its middle to the nearest nucleus. Counts are for one boundary.", "excess_volume_A3_per_A2": 0.36, "repeat_in_coincidence_cells": 1, "repeat's_area_A2": 51.7, "the_boundary's_plane_is": "a glide plane", "disturbed_atoms_per_nm2": 38.7, "net_bonds_missing_per_nm2": 11.6, "bonds_cut_in_separation_per_nm2": 30.9, "shortest_distances_A": {"bicrystal": {"Al–Al": 2.63, "Al–Rh": 2.34, "Rh–Rh": 2.87}, "bulk": {"Al–Al": 2.98, "Al–Rh": 2.58, "Rh–Rh": 2.98}}, "roomiest_hole's_radius_A": {"bicrystal": 1.97, "bulk": 1.67}}, "r²SCAN_sites": {"about": "The 12 most disturbed of the boundary's unlike sites, and then the bulk's.", "columns": ["element", "height_over_the_boundary_A", "in_each_repeat", "bonds", "shortest_bond_A", "mean_bond_A", "voronoi_volume_A3"], "rows": [["Rh", 1.28, 2, 8, 2.48, 2.64, 14.5], ["Al", 1.21, 2, 6, 2.34, 2.44, 12.7], ["Al", 1.56, 2, 9, 2.55, 2.79, 16.0], ["Rh", 1.12, 2, 7, 2.34, 2.52, 13.2], ["Al", 0.06, 2, 7, 2.49, 2.69, 14.0], ["Al", 2.55, 2, 7, 2.51, 2.58, 13.4], ["Rh", 0.42, 2, 7, 2.44, 2.7, 15.5], ["Rh", 2.08, 2, 8, 2.46, 2.6, 13.8], ["Rh", 2.91, 2, 7, 2.52, 2.59, 14.4], ["Al", 1.37, 2, 8, 2.54, 2.61, 13.7], ["Al", 3.56, 2, 8, 2.45, 2.56, 13.2], ["Al", 3.89, 2, 8, 2.55, 2.61, 13.5], ["Rh", "bulk", null, 8, 2.58, 2.58, 13.2], ["Al", "bulk", null, 8, 2.58, 2.58, 13.2]]}, "r²SCAN_other_forms": [{"repeat_in_coincidence_cells": 1, "boundary_energy_J_m2": 1.727, "excess_volume_A3_per_A2": 0.44}, {"repeat_in_coincidence_cells": 1, "boundary_energy_J_m2": 1.76, "excess_volume_A3_per_A2": 0.45}], "r²SCAN_structure": {"about": "The relaxed bicrystal, in Cartesian Å. One boundary lies at z = 12.62, and the other at about 0.", "cell": [[4.212, 0.0, 0.0], [0.0, 12.281, 0.0], [0.0, 0.0, 25.235]], "atoms": ["Al 2.11 11.46 0.06", "Rh 2.11 1.71 0.42", "Rh 0.00 10.39 1.12", "Al 2.11 4.02 1.21", "Rh 2.11 6.49 1.28", "Al 0.00 0.65 1.37", "Al 2.11 9.03 1.56", "Rh 0.00 3.09 2.08", "Rh 2.11 11.77 2.53", "Al 0.00 5.66 2.55", "Rh 0.00 8.15 2.91", "Al 2.11 1.93 2.99", "Al 0.00 10.67 3.56", "Rh 2.11 4.53 3.59", "Al 2.11 7.09 3.89", "Rh 0.00 0.89 4.05", "Rh 2.11 9.57 4.50", "Al 0.00 3.43 4.55", "Rh 0.00 5.99 5.04", "Al 2.11 12.08 5.05", "Al 0.00 8.50 5.50", "Rh 2.11 2.34 5.55", "Al 2.11 4.90 6.07", "Rh 0.00 11.00 6.10", "Rh 2.11 7.42 6.52", "Al 0.00 1.24 6.54", "Rh 0.00 3.80 7.06", "Al 2.11 9.92 7.12", "Al 0.00 6.34 7.57", "Rh 2.11 0.15 7.58", "Al 2.11 2.71 8.07", "Rh 0.00 8.85 8.11", "Rh 2.11 5.25 8.57", "Al 0.00 11.33 8.73", "Rh 0.00 1.61 9.03", "Al 2.11 7.75 9.06", "Al 0.00 4.21 9.63", "Rh 2.11 10.27 9.71", "Al 2.11 0.48 10.07", "Rh 0.00 6.65 10.09", "Rh 2.11 3.05 10.53", "Al 0.00 9.40 11.06", "Al 2.11 5.50 11.25", "Rh 0.00 11.93 11.34", "Al 0.00 2.12 11.41", "Rh 2.11 8.03 11.50", "Rh 0.00 4.43 12.20", "Al 0.00 6.97 12.56", "Al 2.11 0.83 12.68", "Rh 2.11 10.57 13.03", "Rh 0.00 1.89 13.74", "Al 2.11 8.27 13.83", "Rh 2.11 5.79 13.89", "Al 0.00 11.64 13.99", "Al 2.11 3.26 14.17", "Rh 0.00 9.19 14.70", "Rh 2.11 0.51 15.15", "Al 0.00 6.62 15.17", "Rh 0.00 4.13 15.52", "Al 2.11 10.35 15.61", "Al 0.00 1.61 16.18", "Rh 2.11 7.75 16.20", "Al 2.11 5.19 16.51", "Rh 0.00 11.39 16.66", "Rh 2.11 2.71 17.12", "Al 0.00 8.85 17.17", "Rh 0.00 6.29 17.65", "Al 2.11 0.20 17.66", "Al 0.00 3.78 18.12", "Rh 2.11 9.94 18.17", "Al 2.11 7.38 18.69", "Rh 0.00 1.28 18.71", "Rh 2.11 4.86 19.14", "Al 0.00 11.04 19.16", "Rh 0.00 8.48 19.68", "Al 2.11 2.36 19.74", "Al 0.00 5.94 20.19", "Rh 2.11 12.13 20.20", "Al 2.11 9.57 20.69", "Rh 0.00 3.43 20.73", "Rh 2.11 7.03 21.19", "Al 0.00 0.95 21.34", "Rh 0.00 10.67 21.65", "Al 2.11 4.53 21.68", "Al 0.00 8.07 22.25", "Rh 2.11 2.01 22.33", "Al 2.11 11.80 22.68", "Rh 0.00 5.63 22.71", "Rh 2.11 9.24 23.15", "Al 0.00 2.89 23.68", "Al 2.11 6.79 23.86", "Rh 0.00 0.35 23.96", "Al 0.00 10.16 24.02", "Rh 2.11 4.25 24.11", "Rh 0.00 7.85 24.82", "Al 0.00 5.32 25.17"]}, "notes_on_the_results": {"doubts": ["Few or none of the search's random starts led straight to this form, so a lower one may well exist."]}, "run_times": ["search for the boundary's low forms, on the learned potential NEP89 (in LAMMPS) and the learned potential PET-MAD, 2 runs: 373 to 509 s each on 16 vCPUs (AMD EPYC).", "r²SCAN relaxation of the bulk, in our DFT code (2 atoms): 17 s on 16 vCPUs (AMD EPYC).", "r²SCAN relaxation of one form of the boundary, with single points of it and of the perfect crystal, in our DFT code, 3 runs (96 atoms): 198 to 294 s each on 16 vCPUs (AMD EPYC).", "r²SCAN relaxation of one form of the boundary, with single points of it and of the perfect crystal, in our DFT code (188 atoms): 435 s on 32 vCPUs (AMD EPYC).", "r²SCAN single points of the bicrystal and the perfect crystal, in our DFT code, 3 runs (50 to 96 atoms): 784 to 1,301 s each on 16 vCPUs (AMD EPYC).", "search for the weakest cut, on the learned potential PET-MAD (96 atoms): 78 s on 16 vCPUs (AMD EPYC).", "r²SCAN relaxation and single point of the cleaved cell, in our DFT code, 2 runs (96 atoms): 499 to 539 s each on 32 vCPUs (AMD EPYC, Intel Xeon).", "PBEsol relaxation of the bulk, in our DFT code (2 atoms): 13 s on 16 vCPUs (AMD EPYC).", "PBEsol single points of the bicrystal and the perfect crystal, in our DFT code (50 atoms): 366 s on 16 vCPUs (AMD EPYC).", "PBEsol single point of the cleaved cell, in our DFT code (96 atoms): 191 s on 32 vCPUs (AMD EPYC).", "RPBE relaxation of the bulk, in our DFT code (2 atoms): 14 s on 16 vCPUs (AMD EPYC).", "RPBE single points of the bicrystal and the perfect crystal, in our DFT code (96 atoms): 330 s on 16 vCPUs (AMD EPYC).", "RPBE single point of the cleaved cell, in our DFT code (96 atoms): 191 s on 32 vCPUs (AMD EPYC)."]}